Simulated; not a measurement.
{"formula": "Na4CuPoO6", "space_group": "C2/c", "property": "effective masses", "method": {"name": "r²SCAN without spin–orbit coupling or phonons, as the bare bands' conductivity masses, averaged over each edge's carriers at 300 K", "program": "The DFT code and BoltzTraP2 26.3.1"}, "notes": ["A carrier's mass is the harmonic mean over directions.", "The distance to the next band is the least at one k-point, among the states within 0.1 eV of the edge.", "Spin–orbit coupling on its heavy atoms can change the masses markedly.", "The moments are held in their order, which a real crystal may have lost at 300 K. Another order, even of nearly the same energy, can halve or double a heavy mass.", "Values are capped at 50 mₑ. A heavier mass is only rough, and the interpolation's noise can make it far too light.", "The remaining notes are on the crystal's structure and ground state.", "Nearly all the compounds of Po from which the hull is built are copies of like elements' compounds, so a missing competing phase is likelier than usual.", "r²SCAN can choose the wrong magnetic order, or give one to a crystal that really has none."], "caution": "Some of these results are doubtful; see the notes after them.", "values": {"electron_mass_mₑ": 0.74, "electron_masses_by_direction_mₑ": {"at 6° from [101]": 0.56, "at 23° from a": 0.85, "along b": 0.92}, "electron_density_of_states_mass_mₑ": 0.72, "effective_density_of_conduction_states_at_300_K_per_cm3": 1.5e+19, "distance_to_the_next_conduction_band_of_its_spin_eV": 0.45, "hole_mass_mₑ": 34, "hole_masses_by_direction_mₑ": {"at 10° from [101]": 16, "at 24° from [10−1]": "over 50", "along b": "over 50"}, "hole_density_of_states_mass_mₑ": 15, "effective_density_of_valence_states_at_300_K_per_cm3": 1.4e+21, "distance_to_the_next_valence_band_of_its_spin_eV": 0.0}, "structure": {"cell": {"a": 5.727, "b": 10.026, "c": 10.642, "beta": 104.03}, "sites": [["Na", "4e", 0, 0.2264, 0.25], ["Na", "4e", 0, 0.5667, 0.25], ["Na", "8f", 0.2436, 0.4132, 0.5009], ["Cu", "4c", 0.25, 0.25, 0], ["Po", "4e", 0, 0.8972, 0.25], ["O", "8f", 0.0713, 0.2496, 0.622], ["O", "8f", 0.114, 0.0393, 0.1464], ["O", "8f", 0.1613, 0.379, 0.1211]], "relaxed_in": "r²SCAN", "starting_structure": "a guess, made by putting other elements into another crystal's structure, with its cell estimated from like compounds, by learned potentials and a fit to DFT's volumes"}, "ground_state": {"method": "r²SCAN", "program": "dft", "energy_above_hull_meV_per_atom": 0, "magnetic_order": "antiferromagnetic"}, "notes_on_the_results": {"notes": ["Holes: 15.8 mₑ at 10° from [101], 83 at 24° from [10−1] and 85 along b, with a harmonic mean of 34.5. Their density-of-states mass, with all bands and valleys, is 14.8 mₑ. At the edge's own wavevector, the next band of its spin lies 0.03 eV lower. Among the states within 0.1 eV of the edge, that vertical distance falls to zero.", "The gap of these bands, 1.02 eV, is well under HSE06's, 2.30, but HSE06 can overstate the gaps of such compounds, so either may be the nearer.", "The magnetic cell is twice as large as the crystal's primitive cell. That folds the bands, so the next band can be the same one, brought from another wavevector.", "The remaining notes are on the crystal's structure and ground state.", "Without a U, the gap in r²SCAN of a compound with moments on an open d shell can be several times too narrow."], "on_the_method": {"known_error": "We have no test on magnets or on bands as narrow as its holes', whose masses depend strongly on the functional, and whose real carriers often hop as small polarons."}}, "run_times": {"this_property": ["r²SCAN single point with band energies, 7 runs (48 atoms, 72 k-points, spin-polarised): from 5.3 min (bands at 30 k-points) to 9.2 min (bands at 160 k-points) on 16 vCPUs (Intel Xeon), summing to 48 min.", "BoltzTraP2, band interpolation and Boltzmann transport (48 atoms, 8 bands, 338 irreducible k-points): 4 s on 4 vCPUs (AMD EPYC).", "Together these used 13 vCPU-hours."]}}